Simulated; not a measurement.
{"title": "Ga dissolved in NbO-type WN", "series": ["Ga in conducting nitrides, between the sites", "Ga in conducting nitrides, on a metal's site", "Ga in conducting nitrides, on a non-metal's site", "Guests in NbO-type WN, between the sites", "Guests in NbO-type WN, on the N site", "Guests in NbO-type WN, on the W site"], "method": "Plane-wave PAW DFT in our DFT code, in a neutral periodic cell of the ideal crystal, of fixed size, at 0 K, with no zero-point energy or spin–orbit coupling. The learned potential PET-OMat-S 1.0 proposed starting structures, and gives none of the values. r²SCAN relaxed them with quicker settings: a 2×2×2 k-mesh, a smearing of 0.2 eV, coarser grids, larger cores for a host's late metals, and plane waves that fade out around 390 eV. r²SCAN's energies are single points at those structures, on a 6×6×6 mesh (interpolated from a coarser one) with that cutoff at 510 eV and a search for lower electronic and magnetic states, and are extrapolated from a smearing of 0.1 eV to none. PBEsol, RPBE and optB86b-vdW gave single points on the coarse mesh, with spin only where r²SCAN has moments and with those structures stretched to each one's own lattice, and take r²SCAN's correction for the mesh.", "definitions": "A solution energy is that of putting one guest atom in the crystal, and is positive where that costs energy. The guest comes from orthorhombic (α) Ga. A removed host atom goes to a reservoir at either of two limits. Each is where the host meets that pure element (body-centred cubic W; N₂ gas) or, if that comes first, where the other element's vacancies cost nothing. Each method has its own limits, which are named as in r²SCAN. These are outer bounds, which ignore antisites, the host's other compounds and any that the guest would form. A relaxation volume is by how much the defect would swell a free crystal, from the cell's pressure. The strain energy is roughly what that swelling would take off the solution energy, and hasn't been taken off. A route's highest saddle includes the making of any vacancy, and so is its activation energy in equilibrium, along its easiest direction. Routes and sites that aren't listed aren't compared, and may be lower.", "known_errors": "These solution energies haven't been checked against measurements. Interstitials' barriers in compounds haven't been checked against measurements. In tests, a final mesh 1.6 times as dense moved 9 solution energies by 0.03 eV on average (0.9% of their size, and 0.06 eV at most). Cells of twice the size moved 15 solution energies by 0.05 eV on average (1.4% of their size, and 0.19 eV at most). VASP in our DFT code's place moved 9 solution energies by 0.01 eV on average (0.3% of their size, and 0.03 eV at most).", "host": {"name": "NbO-type WN", "structure": "NbO type, which is rock salt with ordered vacancies on a quarter of both sites", "space_group": "Pm-3m (221)", "r²SCAN lattice constants, Å": [4.101, 4.101, 4.101], "r²SCAN bulk modulus, GPa": 371, "supercell": "96 sites, at least 11.6 Å from their images", "formation energy, eV per atom": {"r²SCAN": -0.48, "PBEsol": -0.55, "RPBE": -0.24, "optB86b-vdW": -0.54}, "r²SCAN mean Bader charges, e": {"W": 1.51, "N": -1.51}, "r²SCAN chemical potentials, in eV from the pure elements'": {"W-rich": {"W": 0.0, "N": -0.96}, "N-rich": {"W": -0.96, "N": 0.0}}}, "sites": {"on the W site": {"solution energy, eV": {"against pure W": {"r²SCAN": 2.72, "PBEsol": 2.73, "RPBE": 2.71, "optB86b-vdW": 2.75}, "W-rich": {"r²SCAN": 2.72, "PBEsol": 2.73, "RPBE": 2.71, "optB86b-vdW": 2.75}, "N-rich": {"r²SCAN": 1.76, "PBEsol": 1.63, "RPBE": 2.23, "optB86b-vdW": 1.66}}, "agreement": "r²SCAN, PBEsol, RPBE and optB86b-vdW put its value against pure W from 2.71 to 2.75 eV, a spread of 1% of r²SCAN's value.", "in r²SCAN": {"guest's nearest atoms' distances, Å": {"N": [2.06, 2.06, 2.07, 2.07]}, "guest's Bader charge, e": 1.33, "guest's Bader volume, Å³": 9.1, "guest's moment, μB": 0.0, "relaxation volume, Å³": -1.2, "those distances in the perfect crystal, Å": {"N": [2.05, 2.05, 2.05, 2.05]}, "guest's distance from the site, Å": 0.0, "largest move of a host atom, Å": 0.04, "strain energy of the fixed cell, eV": 0.0, "atoms around the guest (x y z from it, Å)": "N 2.06 0.00 0.00; N -2.06 0.00 0.00; N 0.00 0.00 2.07; N 0.00 0.00 -2.07; W -2.08 2.02 0.00; W 2.08 2.02 0.00; W -2.08 -2.02 0.00; W 2.08 -2.02 0.00; W 0.00 2.03 2.07; W 0.00 -2.03 -2.07; W 0.00 2.03 -2.07; W 0.00 -2.03 2.07"}}, "on the N site": {"solution energy, eV": {"against pure N": {"r²SCAN": 3.59, "PBEsol": 3.59, "RPBE": 3.21, "optB86b-vdW": 3.72}, "W-rich": {"r²SCAN": 2.63, "PBEsol": 2.5, "RPBE": 2.73, "optB86b-vdW": 2.64}, "N-rich": {"r²SCAN": 3.59, "PBEsol": 3.59, "RPBE": 3.21, "optB86b-vdW": 3.72}}, "agreement": "r²SCAN, PBEsol, RPBE and optB86b-vdW put its value against pure N from 3.21 to 3.72 eV, a spread of 14% of r²SCAN's value.", "in r²SCAN": {"guest's nearest atoms' distances, Å": {"N": [2.07, 2.07, 2.07, 2.07, 2.53]}, "guest's Bader charge, e": 0.98, "guest's Bader volume, Å³": 10.1, "guest's moment, μB": 0.0, "relaxation volume, Å³": 7.9, "those distances in the perfect crystal, Å": {"W": [2.05, 2.05, 2.05, 2.05]}, "guest's distance from the site, Å": 1.55, "largest move of a host atom, Å": 0.16, "strain energy of the fixed cell, eV": 0.07, "atoms around the guest (x y z from it, Å)": "N 2.01 0.00 -0.50; N 0.00 2.01 -0.50; N -2.01 0.00 -0.50; N 0.00 -2.01 -0.50; N 0.00 0.00 -2.53; W 0.00 2.20 1.61; W 2.20 0.00 1.61; W 0.00 -2.20 1.61; W -2.20 0.00 1.61; W 2.11 2.11 -0.48; W 2.11 -2.11 -0.48; W -2.11 2.11 -0.48; W -2.11 -2.11 -0.48; W 2.07 0.00 -2.60; W 0.00 2.07 -2.60; W 0.00 -2.07 -2.60; W -2.07 0.00 -2.60"}}, "added, as an interstitial": {"solution energy, eV": {"r²SCAN": 1.34, "PBEsol": 1.3, "RPBE": 1.73, "optB86b-vdW": 1.44}, "agreement": "r²SCAN, PBEsol, RPBE and optB86b-vdW put it from 1.30 to 1.73 eV, a spread of 32% of r²SCAN's value.", "in r²SCAN": {"form": "The guest lies off the sites, 2.05 Å from the nearest.", "guest's nearest atoms' distances, Å": {"N": [2.02, 2.02, 2.02, 2.02, 2.02, 2.02]}, "guest's Bader charge, e": 1.79, "guest's Bader volume, Å³": 6.4, "guest's moment, μB": 0.0, "relaxation volume, Å³": 8.9, "atoms around the guest (x y z from it, Å)": "N 0.00 -2.02 0.00; N 0.00 2.02 0.00; N 2.02 0.00 0.00; N -2.02 0.00 0.00; N 0.00 0.00 2.02; N 0.00 0.00 -2.02; W 0.00 2.11 2.11; W 2.11 0.00 -2.11; W 0.00 -2.11 -2.11; W -2.11 0.00 -2.11; W -2.11 0.00 2.11; W 0.00 -2.11 2.11; W 2.12 0.00 2.11; W 0.00 2.12 -2.11; W -2.12 -2.12 0.00; W -2.12 2.12 0.00; W 2.12 2.12 0.00; W 2.12 -2.12 0.00", "strain energy of the fixed cell, eV": 0.08}}}, "compared": {"W-rich": {"lowest of these sites": {"r²SCAN": "interstitial", "PBEsol": "interstitial", "RPBE": "interstitial", "optB86b-vdW": "interstitial"}, "each route's highest saddle over the guest on its lowest site, eV": {"as an interstitial": {"r²SCAN": 5.63, "PBEsol": 5.49, "RPBE": 5.11, "optB86b-vdW": 5.24}}}, "N-rich": {"lowest of these sites": {"r²SCAN": "interstitial", "PBEsol": "interstitial", "RPBE": "interstitial", "optB86b-vdW": "interstitial"}, "each route's highest saddle over the guest on its lowest site, eV": {"as an interstitial": {"r²SCAN": 5.63, "PBEsol": 5.49, "RPBE": 5.11, "optB86b-vdW": 5.24}}}}, "run_times": ["r²SCAN relaxation of the perfect supercell, in our DFT code (96 atoms): 46 s on 16 vCPUs (AMD EPYC).", "r²SCAN single points at the full cutoff, on the fine mesh with a search for lower electronic states, and on the coarse mesh, in our DFT code (96 atoms): 579 s on 16 vCPUs (AMD EPYC).", "single points in PBEsol, RPBE, optB86b-vdW, in our DFT code (96 atoms): 85 s on 8 vCPUs (AMD EPYC).", "relaxations of a reference crystal or molecule in each functional, in our DFT code, 8 runs (1 to 8 atoms): 8 to 79 s each on 8 vCPUs (AMD EPYC).", "a search for single sites' forms with the learned potential PET-OMat-S 1.0, which only proposes structures, 2 runs (96 atoms): 51 to 61 s each on 4 vCPUs (Intel Xeon).", "r²SCAN relaxations of one site, in our DFT code, 2 runs (96 atoms): 66 to 107 s each on 8 vCPUs (AMD EPYC 9755).", "r²SCAN single points at the full cutoff, on the fine mesh with a search for lower electronic states, and on the coarse mesh, in our DFT code, 4 runs (96 to 97 atoms): 34 to 36 s each on one H100.", "single points in PBEsol, RPBE, optB86b-vdW, in our DFT code, 3 runs (96 to 97 atoms): 9 to 13 s each on one H100.", "a search for forms and paths with the learned potential PET-OMat-S 1.0, which only proposes structures, 2 runs (97 atoms): 958 to 1,187 s each on 8 vCPUs (AMD EPYC, Intel Xeon).", "a stretch of the search for the lowest path, which is many r²SCAN relaxations and elastic bands, in our DFT code, 2 runs (97 atoms): 143 to 208 s each on one H100.", "a search for forms and paths with the learned potential PET-MAD-S 1.6, which only proposes structures (97 atoms): 3,271 s on 8 vCPUs (AMD EPYC)."]}